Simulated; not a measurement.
{"material": "Fm-3m ThSe(100) on P4/nmm BaZrN₂(001)", "family": "metals on semiconductors and insulators", "design": {"substrate": "BaZrN2", "film": "ThSe", "fit": 1}, "method": "One abrupt interface between two stoichiometric slabs in vacuum, at 0 K, with the film strained to the substrate. Indices are on the axes of each space group's standard setting. Each crystal was relaxed beforehand in r²SCAN+rVV10 in VASP. The learned potential PET-MAD ranked its faces and endings, and with D3 chose the arrangement, and but for magnetic metals and some other magnets set the film's thinning and inner displacements and each slab's far face, which DFT holds as they are. r²SCAN+rVV10 in our DFT code (PAW, 480 eV, dipole correction) relaxed up to 6 Å on each side of the interface, and the same atoms of each slab alone, for up to three pairs of endings. The values are those of the pair with the highest work of separation less the cost of its two cuts, which is the potential's less what the bare slabs gain in DFT. Band edges are those of the unstrained bulk crystals in HSE06, plus any spin–orbit shift from r²SCAN in VASP, lined up by the atoms' potentials in each slab's middle, and followed to the interface along any field there.", "check_against_measurements": {"summary": "The barriers were compared with published measurements on 249 pairs, whatever face was measured and with a pair's two barriers related by its measured gap, and were 0.45 eV off for electrons and 0.53 for holes (root mean square), with the largest misses on wide gaps. Their differences between two substrates under one metal beat predicting none, though for electrons only narrowly without the gaps of over 5 eV, but those between two metals on one substrate didn't: they were 0.44 eV off against 0.38, though 70% of those measured at 0.2 eV or more had the right sign. The works were compared with those of 62 pairs, mostly from liquid drops on ceramics or glass and then raised by 28% (the median by which the solid metals' calculated surface energies exceed their liquids' measured surface tensions), and were 0.76 J/m² too high on average, most of all on nitrides, SiC and diamond, and their differences were worse than predicting none (1.04 against 0.54 J/m²). The dipole is unchecked. Where two metals' barriers were calculated to differ by 0.65 eV or more, the measured difference was typically a third of that, so a ranking of metals is the calculation's, and may not hold in real contacts. The 25 electron barriers that were calculated at 0.6 eV or less, with 1.5 eV or more for holes, were 0.5 eV too low on average. About a fifth of the library was added after this comparison: most of its magnets, ordered alloys and semimetals, every crystal of over 24 atoms, and those with Pr, Nd or a noble gas. Eleven electron barriers with those metals, seven of them Cr's, were then 0.77 eV off, or 0.43 without Cr on BN, which was 2.2 eV too low. Three more were stopped unfinished.", "properties": {"electron barrier": {"bar": "missed, with an error in a change of substrate of 0.63 eV, against a bar of 0.40 and 1.31 for predicting no change", "least_change_taken_as_resolved": "0.65 eV"}, "hole barrier": {"bar": "missed, with an error in a change of substrate of 0.80 eV, against a bar of 0.40 and 1.71 for predicting no change", "least_change_taken_as_resolved": "0.8 eV"}}, "failed": {"a barrier's change between two metals on one substrate": "an error of 0.44 eV, against a bar of 0.40 and 0.38 for predicting no change", "work of separation": "an error in a change of 1.04 J/m², against a bar of 0.45 and 0.54 for predicting no change"}}, "known_limit": "Against measurements of liquid metals on crystals with a gap, this method's works of separation did worse than predicting no change. They are those of ideal, clean faces, and can be many times the measured ones, above all on diamond, SiC and nitrides.", "warnings": ["Nothing tests how far the two crystals would react in time, or whether this interface could be grown. Other faces, endings or oxygen contents can give very different values."], "caution": "Some of these results are doubtful; see the notes after them.", "substrate": {"formula": "BaZrN2", "space_group": "P4/nmm", "lattice_lengths_A": [4.163, 4.163, 8.362], "face": "(001)", "cells_in_the_ending": 1, "outer_planes_before_relaxing": "BaN, Zr at 2.2 Å, N₂ at 2.9 Å", "on_the_relaxed_bare_face": "each element's outermost atom lies at a depth of 0.0 Å for Ba, 0.3 Å for N and 2.2 Å for Zr", "hse06_gap_eV": 1.98, "r2scan_rvv10_gap_without_spin_orbit_coupling_eV": 1.43, "spin_orbit_coupling_included": true, "bare_ionisation_energy_eV": 2.73, "bare_electron_affinity_eV": 0.74}, "film": {"formula": "ThSe", "space_group": "Fm-3m", "lattice_lengths_A": [5.926, 5.926, 5.926], "face": "(100)", "cells_in_the_ending": 1, "outer_planes_before_relaxing": "ThSe, ThSe at 3.0 Å", "on_the_relaxed_bare_face": "each element's outermost atom lies at a depth of 0.0 Å for Se and 0.6 Å for Th", "note": "The lattice lengths are the unstrained crystal's, and the bare levels the strained film's.", "bare_work_function_eV": 2.71}, "fit": "1 cell of ThSe(100) on 1 of BaZrN₂(001), with [01-1] along [100], in 17.3 Å² and 32 atoms; the film is strained by −0.7% and −0.7% in the plane and +0.5% along its normal", "values": {"electron_barrier_eV": -0.53, "hole_barrier_eV": 2.51, "work_of_separation_J_per_m2": 1.4, "shortest_distance_across_A": 2.42, "interface_dipole_eV": 2.49}, "standard_errors": {"electron_barrier_eV": 0.53, "hole_barrier_eV": 0.53, "interface_dipole_eV": 0.53}, "definitions": {"electron_barrier_eV": "The substrate's conduction edge less the Fermi level.", "hole_barrier_eV": "The Fermi level less the substrate's valence edge.", "work_of_separation_J_per_m2": "The energy to part the interface into two relaxed slabs, with the film still strained.", "shortest_distance_across_A": "The shortest distance between an atom of the substrate and one of the film.", "interface_dipole_eV": "How far joining raises the film's levels against the substrate's, from where a common vacuum level puts them.", "standard_errors": "Rough allowances for tied endings, a field in a slab, charge in r²SCAN's bands or a semimetal's gap on the k-mesh. They aren't statistical, and leave out the method's own error."}, "search": ["the learned potential PET-MAD, with D3's dispersion, relaxed 32 placings, and has a work of separation of 1.03 J/m² for this one", "BaZrN₂ ends, before relaxing and in one cell of its face, in BaN, Zr at 2.2 Å, N₂ at 2.9 Å", "ThSe ends, before relaxing and in one cell of its face, in ThSe, ThSe at 3.0 Å"], "other_endings": [], "bonding": "shortest distance across 2.42 Å (Th–N, the film's atom first); contacts within 1.17 times their covalent radii and 0.7 Å of both atoms' shortest: Th–N 5.8 per nm² at 2.42 Å, Se–Ba 5.8 per nm² at 2.93 Å", "structure": {"cell_A": [[4.163, 0.0, 0.0], [0.0, 4.163, 0.0], [0.0, 0.0, 48.0]], "symbols": "Ba N Zr N N Zr N Ba Ba N Zr N N Zr N Ba Ba N Zr N N Zr N Ba Th Se Th Se Th Se Th Se", "substrate_atoms": 24, "positions_from_the_learned_potential_A": [[0.01, 2.08, 6.71], [2.08, 4.16, 7.06], [2.08, 4.16, 9.03], [0.0, 4.16, 9.77], [2.08, 2.08, 9.77], [4.16, 2.08, 10.49], [0.0, 2.08, 12.48], [2.08, 0.0, 12.66], [0.0, 2.08, 15.21], [2.08, 0.0, 15.39], [2.08, 0.0, 17.38], [0.0, 0.0, 18.11], [2.08, 2.08, 18.11], [0.0, 2.08, 18.85], [0.0, 2.08, 20.84], [2.08, 0.0, 21.02], [0.0, 2.08, 23.57], [2.08, 0.0, 23.75], [2.08, 0.0, 25.73], [0.0, 0.0, 26.54], [2.08, 2.08, 26.54], [0.0, 2.09, 27.23], [0.0, 2.08, 29.29], [2.09, 0.01, 29.07], [2.17, 0.28, 40.66], [0.09, 2.36, 41.29], [0.09, 2.39, 38.19], [2.17, 0.31, 37.79], [2.11, 0.18, 34.91], [0.03, 2.26, 34.95], [0.01, 2.1, 31.72], [2.09, 0.01, 32.02]], "relaxed_positions_A": [[0.01, 2.08, 6.71], [2.08, 4.16, 7.06], [2.08, 4.16, 9.03], [0.0, 4.16, 9.77], [2.08, 2.08, 9.77], [4.16, 2.08, 10.49], [0.0, 2.08, 12.48], [2.08, 0.0, 12.66], [0.0, 2.08, 15.21], [2.08, 0.0, 15.39], [2.08, 0.0, 17.38], [0.0, 0.0, 18.11], [2.08, 2.08, 18.11], [0.0, 2.08, 18.85], [0.0, 2.08, 20.84], [2.08, 0.0, 21.02], [0.0, 2.08, 23.57], [2.08, 0.0, 23.75], [2.08, 0.01, 25.73], [0.0, 0.02, 26.5], [2.08, 2.1, 26.5], [0.0, 2.1, 27.22], [0.01, 2.11, 29.29], [2.09, 0.03, 29.05], [2.12, 0.06, 40.6], [0.04, 2.14, 41.23], [0.03, 2.18, 38.13], [2.12, 0.1, 37.73], [2.11, 0.1, 34.85], [0.03, 2.18, 34.98], [0.01, 2.13, 31.71], [2.09, 0.05, 31.98]], "largest_force_eV_per_A": 0.038}, "notes_on_the_results": {"warnings": ["The Fermi level has reached r²SCAN's own conduction band, whose carriers hold it back, so the barriers are less sure. The edges are read just behind the relaxed atoms.", "A negative barrier's size isn't reliable, since the edges were corrected after the charge had settled, and the k-mesh misses the band's extremum. It means that there is little or no barrier, and that the other is about the gap."]}, "run_times": ["structure search with the learned potential PET-MAD and D3 (32 atoms): 116 s on 16 vCPUs (AMD EPYC).", "r²SCAN+rVV10 potentials and edges of a bulk crystal in our DFT code (8 atoms): 4 s on 16 vCPUs (AMD EPYC).", "HSE06 band edges of a bulk crystal in our DFT code (8 atoms): 23 s on 16 vCPUs (AMD EPYC).", "r²SCAN+rVV10 relaxation of a slab in our DFT code (32 atoms): 329 s on 16 vCPUs (Intel Xeon).", "r²SCAN+rVV10 single point of a slab in our DFT code (32 atoms): 301 s on 16 vCPUs (Intel Xeon).", "r²SCAN+rVV10 relaxation of a slab in our DFT code, 2 runs (8 to 24 atoms): 30 to 36 s each on 16 vCPUs (AMD EPYC, Intel Xeon).", "r²SCAN+rVV10 single point of a slab in our DFT code, 2 runs (8 to 24 atoms): 15 to 36 s each on 16 vCPUs (Intel Xeon)."]}